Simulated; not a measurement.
{"property": "local vibrational modes of a defect", "host": "silicon", "formula": "Si", "defect": "S on a site of Si", "symbol": "S_Si", "charge": "+2", "space_group_of_the_host": "Fd-3m", "series": ["Local modes of an atom on a site of Si in silicon", "Local modes of S_Si in silicon, by charge", "Local modes of S_Si(+2) across hosts"], "method": "Every value is calculated by DFT, and not measured, in the plane-wave PAW program VASP 6.6.1, and is in the meta-GGA r²SCAN unless it's under another method's name. The cell has 216 sites, on the lattice of r²SCAN in our DFT code, with one mean-value k-point, a cutoff of 500 eV and the PAW files S_GW and Si. Its charge has a uniform background, and its forces no correction for that. Each run began with a rough one in PBEsol, from neutral atoms, whose mismatch in charge can set off a BRMIX warning there. The form and spin that it starts from were the lowest at this charge in HSE06, in a search of many sites, shapes and spins in our DFT code, on an earlier build, in which this charge is stable for some Fermi levels. That leaves out states whose carrier spreads into the host's bands. Such a search misses a lower form in about 4% of cases. r²SCAN relaxed that start, and moved the light atom (S#1) by ±0.02 Å along three axes. The other force constants began as the perfect supercell's in r²SCAN, with guessed springs for new bonds. Those that a local mode needs were then calculated, by further moves along it, until at least 95% of it lay along calculated moves. That analysis is by our own code. To compare methods, r²SCAN, the screened hybrid HSE06 and the GGAs PBEsol and RPBE were each set to relax the defect in a cell of 64 sites with one k-point, and to move one light atom there along its stiffest axis. All keep that one lattice. Each method's own would change its values. There is no dispersion term, spin–orbit coupling, temperature or zero-point expansion of the lattice.", "lab_check": "For modes of heavier atoms, r²SCAN passed a check against 45 measured lines in semiconductors, with none in an oxide. It found no mode for one. Its harmonic values of the rest were 2.0% off on average and 9% at worst, and its changes between defects in one host were 8% off, with the right sign in 269 of the 270 that were over 3%. HSE06 was about 2% off, and PBEsol and RPBE 3 to 4% too low. Over both H and heavier atoms, 45 isotope shifts were 4.6% off. Most of the measured lines were read in abstracts, reviews and tables, and no mode in a gap of the host's bands was among them.", "known_error": "In four defects in silicon, a 2×2×2 k-mesh changed the local modes in this cell by at most 1.3%. But it changed the two of H beside Pt by 6% and 25%, and H beside Ag didn't converge on it, so a defect with a deep level and a soft bond can be much further off. Harder PAW files at 950 eV changed 115 defects' modes by 0.5% on average and 7% at most. Moving every atom changed three defects' by at most 0.2%. A mode near a band's edge can count as local in one cell and not in another, and one can be missed if it's weakly localised, above all in a gap, or if it lies mostly on a displaced neighbour. Under 1,000 cm⁻¹ HSE06's values, which come from its forces, are now and then rough. ", "definitions": "A local mode here lies outside the perfect crystal's phonon bands (over 1% above their top, or in a gap and 2.5% clear of them), and has at least 30% of its kinetic energy on the light atoms and their neighbours. The defect's other atoms may have modes of their own, which are given apart, and only where they were calculated and lie over 2% above the bands. The point group is that of the atoms within about 3 Å of the defect, to 0.05 Å. Modes that it makes degenerate are given as one, at their mean, since the cell's shape and its k-points can split them, and can lower the point group too. Wavenumbers are harmonic unless they're called anharmonic, and are for each element's commonest isotope. Whether a mode shows in infrared absorption or Raman scattering isn't calculated. A light atom's force constants and own wavenumbers are with every other atom held, along its three principal axes, and aren't lines of a spectrum. Its quartiles are those of the wavenumbers among which its kinetic energy along that axis is shared once all atoms move. Inside the host's bands these are rough, since they rest mostly on the perfect crystal's force constants, and are no sharp lines. A small v is a vacancy.", "structure_in_r²SCAN": {"shape": "One S lies on a 4-fold site of Si, with 4 Si at 2.43 Å.", "point_group": "Td", "atoms_Å": {"S#1": "0.000 0.000 0.000", "Si#2": "-1.402 -1.402 1.402", "Si#3": "1.408 -1.396 -1.409", "Si#4": "1.408 1.409 1.396", "Si#5": "-1.396 1.409 -1.409"}, "largest_force_left_eV/Å": 0.005}, "electrons_in_r²SCAN": {"net_spin_μB": 0, "least_gap_within_one_spin_at_the_k_point_eV": 0.67, "energies_of_other_net_spins_above_it_unrelaxed_with_64_sites_and_one_k_point_eV": {"2 μB": 0.89}}, "top_of_the_host's_phonon_bands_in_r²SCAN": "519 cm⁻¹, from the force constants of a perfect cell of 216 sites.", "local_modes": "In r²SCAN none was found about S#1, whose motion is shared among the host's own modes, or only weakly localised.", "light_atoms_in_r²SCAN": [{"atom": "S#1", "neighbours_Å": {"Si#2": 2.428, "Si#4": 2.432, "Si#3": 2.432, "Si#5": 2.433}, "principal_axes": [{"axis": "-0.16 -0.64 -0.76", "force_constant_eV/Å²": 6.67, "own_wavenumber_cm⁻¹": 238, "quartiles_cm⁻¹": [200, 260, 260]}, {"axis": "0.83 -0.50 0.25", "force_constant_eV/Å²": 6.67, "own_wavenumber_cm⁻¹": 238, "quartiles_cm⁻¹": [200, 260, 260]}, {"axis": "-0.53 -0.59 0.61", "force_constant_eV/Å²": 6.6, "own_wavenumber_cm⁻¹": 237, "quartiles_cm⁻¹": [200, 260, 260]}]}], "own_wavenumber_of_S#1_along_its_stiffest_axis": {"by_method_with_64_sites_and_one_k_point_cm⁻¹": {"r²SCAN": 241, "HSE06": 250, "PBEsol": 237, "RPBE": 240}, "methods'_range_as_%_of_their_mean": 5.7}, "bonds_by_method_with_64_sites_and_one_k_point_Å": {"mean from S#1 to Si#2, Si#4, Si#3 and Si#5": {"r²SCAN": 2.432, "HSE06": 2.426, "PBEsol": 2.424, "RPBE": 2.432}}, "host_crystal": {"primitive_cell_Å": ["0.0000 2.7221 -2.7221", "-2.7221 -2.7221 0.0000", "0.0000 2.7221 2.7221"], "supercell_matrices": {"216 sites": [[-3, -6, -3], [-3, 0, 3], [-3, 0, -3]], "64 sites": [[-2, -4, -2], [-2, 0, 2], [-2, 0, -2]]}}, "run_times": ["r²SCAN relaxation, force constants and local modes, in VASP, in the main cell (216 atoms): 1,745 s on 32 vCPUs (AMD EPYC).", "r²SCAN relaxation and displacements, in VASP, in the small cell (64 atoms): 138 s on 16 vCPUs (AMD EPYC).", "HSE06 relaxation and displacements, in VASP, in the small cell (64 atoms): 381 s on 16 vCPUs (AMD EPYC).", "PBEsol relaxation and displacements, in VASP, in the small cell (64 atoms): 51 s on 16 vCPUs (AMD EPYC).", "RPBE relaxation and displacements, in VASP, in the small cell (64 atoms): 335 s on 16 vCPUs (AMD EPYC).", "r²SCAN single point at another spin, in VASP, in the small cell (64 atoms): 43 s on 16 vCPUs (AMD EPYC)."]}